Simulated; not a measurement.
{"formula": "Zr9Mo4Pd", "space_group": "P6_3/mmc", "property": "Bader charges", "method": {"name": "r²SCAN, with Bader's analysis of the density", "program": "our DFT code", "known_error": "In our tests on over 100 crystals, our DFT code's and VASP's mean charges of an element differed by 0.01 e in the median, and by about 0.3 e at most, in perchlorates, where our DFT code's match a calculation with all the electrons."}, "notes": ["Sites are numbered by element in the order of the structure's list, and are given only where an element's atoms differ by 0.05 e or more.", "A Bader charge is not an oxidation state: in a salt it's usually smaller, and in an alloy it also counts how the atoms share the space.", "Our own script averages the atoms' charges, and gives any maximum of the density on a bond between two like atoms of a non-metal or metalloid to those atoms.", "Electrons between the atoms, as in an electride, count as an atom's unless the density has a maximum there."], "values": {"mean_charges_e": {"Zr": 0.84, "Mo": -1.33, "Pd": -2.28}, "charges_of_unlike_sites_e": {"Zr1": 0.6, "Zr2": 0.97, "Mo1": -0.7, "Mo2": -1.54}, "mean_basin_volumes_Å3": {"Zr": 18.9, "Mo": 23.1, "Pd": 26.8}}, "structure": {"cell": {"a": 8.883, "c": 8.474}, "sites": [["Zr", "6h", 0.5434, 0.0868, 0.25], ["Zr", "12k", 0.1957, 0.3914, 0.0529], ["Mo", "2a", 0, 0, 0], ["Mo", "6h", 0.8906, 0.7812, 0.25], ["Pd", "2c", "1/3", "2/3", 0.25]], "relaxed_in": "r²SCAN", "starting_structure": "a guess, made by putting other elements into another crystal's structure, and relaxing or resizing it with learned potentials"}, "ground_state": {"method": "r²SCAN", "program": "our DFT code", "energy_above_hull_meV_per_atom": 15, "magnetic_order": "none"}, "run_times": {"this_property": ["Our DFT code, r²SCAN single point with Bader charges (28 atoms, 6×6×6 k-mesh): 63 s on 16 vCPUs (Intel Xeon)."]}}